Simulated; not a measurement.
{"reaction": "GeH4 + HBr → GeH3Br + H2", "what": "Protolysis in the gas: the Br of HBr takes the place of H on Ge, and that leaves with its H.", "about": "One reaction of two uncharged molecules in the gas. The first is a precursor for atomic layer or chemical vapour deposition, a fragment of one or the product of its earlier exchanges, and the other a co-reactant, etchant, by-product or radical that it may meet. Such reactions run where doses overlap, and are only analogues of those on a surface. The reaction was listed by rule, so the same pair may react faster in another way, and its molecules may never have been made. Each is taken as a monomer, though some, such as BH3 and many of Al's, dimerise. Formulas show which atoms are joined, and no multiple bonds.", "method": {"program": "PySCF 2.15.1, in Gaussian basis sets with density fitting. Elements beyond Kr have scalar-relativistic core potentials, and lighter ones no relativity.", "search": "The learned potential OrbMol-v2 searched each molecule's shapes, conformers and spins. It sought the path from random guesses with the bonds half made, and by drawing the free molecules together, and followed each saddle down on both sides. Isomers of one complex are taken to interconvert freely.", "structures": "The lowest few forms of each molecule and the lowest path's saddles were relaxed in ωB97X-D3(BJ), in def2-TZVP with def2-SVP on C and H. So were that path's intermediates, and the reactants' complex and the deepest one where the potential binds them by over 34 kJ/mol, in one whole spin. That functional also gave the harmonic vibrations (by finite differences), the dipoles, the Mayer bond orders and the Hirshfeld charges, whose free atoms are spherical, spin-restricted Hartree–Fock ones.", "energies": "Single points on those structures in def2-TZVPD, with no counterpoise correction. ωB97M-V is the main method, and each molecule has the spin that is lowest in it. Open shells are unrestricted, and so is a singlet saddle, pair's complex or molecule with a partly filled d shell, where ωB97X-D3(BJ) finds that lower. Those states were tested for stability only in that functional, from which the others start. The d⁰ molecules of Cr, Ru and Os were tested too, unless a doubt says otherwise, but are taken as open shells only where all four functionals prefer that by 8 kJ/mol or more, since exact exchange favours it. Other singlet molecules are restricted and untested. r²SCAN has no exact exchange, and usually puts barriers too low. Spin–orbit coupling is left out, but for the levels of free O, OH and halogen atoms, which are from separate first-order PBE0 runs in our DFT code.", "CCSD(T)": "On restricted Hartree–Fock orbitals with a frozen core, in def2-TZVPP, plus MP2's change on going to def2-QZVPP. It isn't extrapolated to a complete basis. Transition metals' outer s and p shells, and the d shells of Ga to Br and In to I, are correlated in these valence bases with no counterpoise correction, which overbinds their saddles and complexes (by up to 26 kJ/mol, or 39%, in a few tests in MP2).", "thermal_terms": "Ideal gases at 1 bar, of rigid rotors with unscaled harmonic vibrations, each in one conformer. The entropy of modes under about 100 cm⁻¹ is damped by Grimme's formula. All the methods share these terms.", "rates": "Transition-state theory from the free reactants over each saddle, with Eckart's tunnelling. That is in series with their meeting, as hard spheres 5 Å across, and with the products' parting, by detailed balance with such a meeting (or for a single product, with its falling apart at kT/h). They're forward rates, in the limit of high pressure, with any complex in a steady state. An error of 10 kJ/mol changes one eightfold at 300 °C. The shared entropies' error can be tenfold too, and isn't in the spread."}, "known_errors": ["Against measurements on small molecules, ωB97M-V missed three of our five marks. Its reaction enthalpies are off by 7 kJ/mol on average (8%) in 27 cases with no transition metal, which passed, and by 20 (24%) in 14 with one, which missed. Its 16 rates of abstraction are off threefold on average, which passed. Its 12 other rates are off twentyfold, and their changes between like cases by 106%, which missed. The worst are its only two of transition metals: Ti(NMe2)4 with NH3 is ten million times too slow, for no known reason, and Fe(CO)4 with H2, which changes spin, 20,000 times too fast. Its 20 activation energies are off by 7 kJ/mol (42%), which missed. In that order CCSD(T), which lacks that Ti case, is off by 6%, 16%, elevenfold, eightfold and 21%. Four more cases have no calculated rate. Nearly all the rates are of silanes and germanes, and none is of Mo, W, Ru, Rh or Ir, nor of an exchange between centres, a silylation, an addition to an oxo or a transfer of O.", "In 47 random cases with a rate, most of them small, a separate search from other random starts gave one over ten times higher in 1 (2%), by 300,000 times, and over ten times lower in 2.", "DFT refines only the potential's lowest saddle for a stage, unless that fails. "], "molecules": {"GeH4": {"spin": "singlet", "reacting_bonds": ["Ge–H 1.53 Å, order 0.96"], "charges_e": ["Ge +0.24"], "dipole_D": 0.0, "symmetry_number": 12}, "HBr": {"spin": "singlet", "reacting_bonds": ["H–Br 1.42 Å, order 0.99"], "dipole_D": 0.95, "symmetry_number": 1}, "GeH3Br": {"spin": "singlet", "reacting_bonds": ["Ge–Br 2.30 Å, order 1.01"], "charges_e": ["Ge +0.30"], "dipole_D": 1.96, "symmetry_number": 3}, "H2": {"spin": "singlet", "reacting_bonds": ["H–H 0.76 Å, order 1.00"], "dipole_D": 0.0, "symmetry_number": 2}}, "reaction_enthalpy_at_298_K_kJ_mol": {"ωB97M-V": -60.7, "PW6B95-D3(BJ)": -64.5, "PBE0-D3(BJ)": -61.8, "r²SCAN-D4": -64.5, "CCSD(T)": -59.1, "range": "5.4 kJ/mol, 9% of their mean size", "signs": "agree"}, "of_which_zero_point_kJ_mol": -4.2, "reaction_entropy_at_298_K_J_mol_K": -10.1, "ωB97M-V_reaction_free_energy_at_1_bar_kJ_mol": {"100 °C": -57.1, "200 °C": -56.5, "300 °C": -56.1, "400 °C": -55.8}, "paths": [{"whole_spin": "singlet", "tries": 192, "path": "The lowest found. A lower one may exist.", "stages": [{"saddle_between": "the reactants' complex and the products' complex, by descents in DFT", "imaginary_mode_cm-1": "915i", "enthalpy_over_the_free_reactants_at_298_K_kJ_mol": {"ωB97M-V": 161.8, "PW6B95-D3(BJ)": 152.3, "PBE0-D3(BJ)": 144.7, "r²SCAN-D4": 144.0, "CCSD(T)": 171.0, "range": "27.0 kJ/mol, 17% of their mean size", "signs": "agree"}, "of_which_zero_point_kJ_mol": 4.4, "entropy_at_298_K_J_mol_K": -112.0, "parting": ["Ge–H 1.83 Å, order 0.35", "H–Br 1.94 Å, order 0.24"], "forming": ["Ge–Br 2.81 Å, order 0.46", "H–H 0.88 Å, order 0.53"], "other_bonds_between_the_two": ["Ge–H 1.93 Å, order 0.21"], "charge_on_the_first_reactants_atoms_e": 0.31, "structure_Å": "Ge 0.00 0.00 0.00; H 1.45 -0.20 0.51; H -0.57 -1.35 -0.38; H -0.22 0.42 1.77; H -0.04 1.20 -0.92; Br -2.69 0.67 0.48; H -1.05 0.54 1.52"}]}], "rates": {"°C": [100, 200, 300, 400], "log10_rate_constant_cm3_per_molecule_and_s": {"ωB97M-V": [-34.7, -29.8, -26.6, -24.3], "PW6B95-D3(BJ)": [-33.3, -28.7, -25.7, -23.5], "PBE0-D3(BJ)": [-32.3, -27.9, -25.0, -22.9], "r²SCAN-D4": [-32.2, -27.8, -24.9, -22.9], "CCSD(T)": [-35.9, -30.8, -27.4, -25.0], "range": [3.7, 3.0, 2.5, 2.1]}, "ωB97M-V_log10_chance_per_collision": [-25.2, -20.4, -17.2, -14.9], "ωB97M-V_limited_at_300_°C_by": "a saddle", "ωB97M-V_tunnelling_factor_at_the_highest_saddle": [1.8, 1.4, 1.3, 1.2]}, "run_times": ["search over shapes, conformers and spins, with the learned potential OrbMol-v2, 4 runs (2 to 5 atoms): 10 to 14 s each on 4 vCPUs (AMD EPYC, Intel Xeon).", "ωB97X-D3(BJ) relaxations and vibrations, and single points in four functionals, in PySCF, 4 runs (2 to 5 atoms): 8 to 64 s each on 4 vCPUs (AMD EPYC).", "search for a reaction's path, with the learned potential OrbMol-v2, 2 runs (7 atoms): 124 to 240 s each on 16 vCPUs (AMD EPYC).", "ωB97X-D3(BJ) saddle search and vibrations, and single points in four functionals, in PySCF (7 atoms): 330 s on 4 vCPUs (AMD EPYC).", "CCSD(T) in a triple-zeta basis, and MP2 in that and a quadruple-zeta one, in PySCF (7 atoms): 128 s on 8 vCPUs (AMD EPYC).", "CCSD(T) in a triple-zeta basis, and MP2 in that and a quadruple-zeta one, in PySCF, 4 runs (2 to 5 atoms): 4 to 83 s each on 4 vCPUs (AMD EPYC, Intel Xeon)."]}